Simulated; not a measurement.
{"what": "One Ar atom of 25 eV hits hydroxylated monoclinic HfO₂(-111), with 2.3 terminal OH and 2.3 bridging OH per nm², after 4.6 exchanges per nm² of OH for Cl, along the normal, as an ion from a plasma would", "aimed_at": "a point 0.1 Å from the highest Hf atom", "series": "Other records change one of the energy, the projectile, the angle, the aim and the surface.", "method": "Born–Oppenheimer dynamics on r²SCAN forces from plane-wave PAW DFT in VASP, at a cutoff of 400 eV, with the PAW files H_GW, O_GW_new, Hf_sv_GW, Cl_h and Ar_GW, the Γ point, Gaussian smearing of 0.08 eV and no dipole correction. Our script moved the atoms by velocity Verlet, with a varying time step. The slab was relaxed in r²SCAN, to forces of 0.04 eV/Å, and starts at rest, with no thermal or zero-point motion. The Ar arrives as a neutral atom with 25 eV far from the surface, and stands for an ion that has been neutralised on its way in. The atoms at the slab's back are on weak springs, with friction and a mass of at least 16 daltons, so that they take up the shock as a deep solid would. Atoms over 4.6 Å to the side of the first contact have a weaker friction, which takes up what would have spread sideways, unless the projectile has touched them or they're off their sites. Spin-polarised states are tried as atoms come loose. They're also tried every 70 steps while a bond is broken. If a trial's state is lower, and the atom or group that gains the moment is loose, that gets the difference back as motion, having been pulled back by too high a state. Otherwise the difference is lost. Whatever comes clear of the slab is taken out of the cell, and its energy is corrected for the rest of its way by calculating it and the slab apart. The run ends 60 fs after the last atom had 1 eV or was on its way out, or at a limit of time or steps. It goes on for up to 510 fs after the hardest collision while a halogen, or a projectile heavier than He, is driven in and most of the energy is potential, since it may then rebound. If a bond has changed, an atom other than H is over 2 Å from its place, or the slab has gained or lost an atom, it's then relaxed with its back held, which is a sudden quench.", "surface": "The slab was cut from the bulk crystal, with 3 trilayers, of which the lowest is held. Water was split on it, at places that were sought with the learned potential PET-MAD and ranked in r²SCAN+rVV10. Its back has the same ending, which is held too. A terminal OH can lean over to bridge two Hf at almost no change of energy, so an adsorbate can move it. On the like face of ZrO₂ every OH is bridging. The modified layer is the lowest of 10,554 structures that a search on learned potentials tried, of which r²SCAN+rVV10 in our DFT code relaxed and ranked the best. It needn't be the form that a plasma leaves. For this impact it was thickened by 3.2 Å of its crystal. The cell is Hf₄₈Cl₆O₉₆H₆, over 131 Å², and 14.1 Å thick. Here only 39 atoms count as its back, and the rest are free. Before the impact, as judged by distance, 6 of the cell's 6 Cl atoms are already bonded to the host.", "known_errors": "This is one trajectory, and no yield or mean. The first collision changes smoothly with the aim and the energy, but what leaves and what damage stays can change wholly with a shift of a few tenths of an Å, as a real surface's vibrations would bring. The surface is undamaged, where one under a plasma is soon disordered. The electrons stay in their ground state, so an ion's neutralisation energy and any heating of the electrons are left out. Along the part of its path that lies no more than 1 Å outside the slab, Lindhard and Scharff's formula puts the projectile's loss to them at 1.3 eV (5% of its energy), which is only a rough guide for so slow an atom, and ignores the slab's gap, which should lessen it. The usual cells' sizes and frictions were tested with the learned potential NEP89 and a ZBL repulsion, on 780 impacts of Ar at 25 to 75 eV on 13 surfaces, against cells of about 800 to 1,500 atoms, which for the amorphous ones were wider but no deeper. The projectile's fate was the same in 97%, and the energy that it kept differed by a mean 0.4% of the impact's. Where either cell lost an atom off its top, both lost as many in about 70%. The counts of broken bonds differed by 28% of their mean. This sort of impact hasn't been checked against measurements.", "doubts": ["Some of these results are doubtful; see the notes after them."], "depths": "Depths count down from the host's top, which is the highest atom of its own elements in the slab at rest, outside any loose molecule, and are negative above that. Bonds are judged by distance.", "first_atoms_near_the_line_of_flight_in_r²SCAN": [{"atom": "Cl", "depth_Å": -1.21, "off_the_line_by_Å": 1.97, "bonded_to": "2 Hf", "its_shortest_bond_Å": 2.53, "Bader_charge_e": -0.68}, {"atom": "Hf", "depth_Å": 0.3, "off_the_line_by_Å": 0.1, "bonded_to": "2 Cl and 5 O", "its_shortest_bond_Å": 2.05, "Bader_charge_e": 2.62}, {"atom": "O", "depth_Å": 1.83, "off_the_line_by_Å": 1.3, "bonded_to": "3 Hf", "its_shortest_bond_Å": 2.05, "Bader_charge_e": -1.29}, {"atom": "O", "depth_Å": 1.63, "off_the_line_by_Å": 1.73, "bonded_to": "4 Hf", "its_shortest_bond_Å": 2.11, "Bader_charge_e": -1.33}], "outcome_in_r²SCAN": "The Ar is reflected, and keeps 10.66 eV (42.6% of its energy). Nothing else leaves within 388 fs. No bond is left broken or new.", "the_trajectory_in_r²SCAN": {"fs": 388, "steps": 158, "the_projectile's_greatest_depth_Å": -1.22, "its_closest_approaches_Å": {"Cl": 2.19, "Hf": 1.61, "O": 2.28}, "what_came_clear": [{"what": "Ar", "through": "the top", "clear_after_fs": 79, "kinetic_energy_far_away_eV": 10.66, "degrees_from_the_normal": 28, "turned_by_degrees": 152, "cost_of_the_rest_of_its_way_when_taken_out_eV": 0.03}], "greatest_kinetic_energy_of_one_of_the_slab's_atoms_eV": {"O": {"in_the_trajectory": 0.97, "from_a_head-on_collision_of_two_free_atoms": 20.42}, "Hf": {"in_the_trajectory": 9.17, "from_a_head-on_collision_of_two_free_atoms": 14.94}, "Cl": {"in_the_trajectory": 1.72, "from_a_head-on_collision_of_two_free_atoms": 24.91}}, "where_the_energy_is_at_the_end_eV": {"the_motion_of_all_that_left": 10.66, "the_motion_of_all_that_stayed": 5.02, "potential_energy": 6.07, "taken_up_by_friction": 3.87, "lost_by_the_total's_error": -0.62}, "some_steps": {"columns": ["fs", "the projectile's depth, Å", "its kinetic energy, eV", "its nearest atom, Å", "the slab's kinetic energy, eV", "the potential energy, eV"], "rows": [[1.2, -4.33, 25.01, "Cl 3.70", 0.0, -0.01], [7.1, -3.68, 24.91, "Cl 3.17", 0.0, 0.09], [13.0, -3.04, 24.27, "Cl 2.70", 0.01, 0.72], [19.0, -2.4, 22.38, "Cl 2.34", 0.13, 2.5], [25.2, -1.78, 18.27, "Hf 2.09", 0.85, 5.86], [33.4, -1.24, 1.91, "Hf 1.61", 4.79, 18.43], [36.3, -1.24, 2.43, "Hf 1.68", 8.12, 14.47], [47.8, -1.82, 10.2, "O 2.53", 11.14, 3.75], [57.0, -2.39, 10.63, "O 2.92", 9.92, 4.55], [66.0, -2.97, 10.71, "O 3.37", 9.31, 5.07], [75.1, -3.54, 10.7, "O 3.89", 8.54, 5.84], [117.7, null, null, null, 4.65, 9.64], [369.7, null, null, null, 5.13, 6.22]]}}, "the_hardest_collision": {"about": "The step with the greatest force on the projectile, before anything had left. Its potential energy counts from the slab at rest and the projectile far away, and is a single point in each method on r²SCAN's structures.", "fs": 33.4, "depth_Å": -1.24, "nearest_atom": "Hf", "distance_Å": 1.61, "r²SCAN_force_eV_per_Å": 62.1, "the_projectile's_kinetic_energy_eV": 1.91, "potential_energy_eV": {"r²SCAN": 18.43, "r²SCAN+rVV10": 18.23, "PBEsol": 17.59, "RPBE": 19.31}, "the_methods'_spread": "1.72 eV, which is 7% of the impact's energy"}, "starting_structure": {"about": "36 atoms at and beneath the first contact, relaxed in r²SCAN. All places are in Cartesian Å, with x and y from the aim, and z from the host's top. The line of flight crosses x = y = 0 at z = -0.30.", "cell": [[11.87, 0.0, 0.0], [-4.945, 11.033, 0.0], [0.0, 0.0, 28.1]], "r²SCAN_gap_on_these_k-points_eV": 4.3, "atoms": ["Cl -2.31 -0.47 1.46", "Cl 3.95 3.21 1.46", "Cl 1.69 -1.02 1.21", "Cl -3.92 2.66 1.20", "O -1.06 1.84 0.00", "O 4.55 -1.84 0.00", "O -0.92 -2.06 -0.28", "O -0.26 5.29 -0.28", "Hf -0.09 -0.03 -0.30", "O 1.38 1.55 -0.34", "Hf 0.17 3.35 -0.70", "Hf -0.49 -4.01 -0.70", "Hf -2.98 -1.56 -0.77", "Hf 3.29 2.12 -0.77", "O 1.48 -3.42 -0.87", "O -4.12 0.25 -0.87", "O 2.14 3.93 -0.87", "Hf 2.76 -1.86 -1.03", "Hf -2.84 1.82 -1.03", "O 3.64 0.12 -1.41", "O -1.96 3.80 -1.41", "O -2.62 -3.56 -1.41", "O -1.73 0.03 -1.63", "O 1.02 -0.81 -1.83", "O 0.13 2.98 -2.64", "O -0.53 -4.38 -2.64", "O 2.87 2.08 -2.97", "O -3.39 -1.59 -2.97", "O -2.61 1.93 -3.17", "O 3.00 -1.75 -3.17", "O -0.98 -1.87 -3.68", "Hf -2.11 -0.05 -3.78", "Hf 0.96 -1.25 -3.87", "O -0.15 0.54 -4.01", "Hf 1.11 2.13 -4.22", "O 2.26 0.28 -4.70"]}, "notes_on_the_results": {"doubts": ["The total energy rose by up to 0.62 eV (2% of the impact's energy)."]}, "run_times": ["r²SCAN relaxation in VASP (156 atoms): 3,961 s on 32 vCPUs (Intel Xeon).", "single points of a free atom or molecule in VASP, in several spin states (r²SCAN) (1 atoms): 32 s on 16 vCPUs (AMD EPYC).", "a leg of a r²SCAN trajectory in VASP, 3 runs (157 atoms): 6,544 to 7,362 s each on 32 vCPUs (AMD EPYC, Intel Xeon).", "single points in VASP (r²SCAN, r²SCAN+rVV10, PBEsol, RPBE), 2 runs (156 to 157 atoms): 540 to 678 s each on 32 vCPUs (AMD EPYC, Intel Xeon).", "single points of a free atom or molecule in VASP, in several spin states (r²SCAN, r²SCAN+rVV10, PBEsol, RPBE) (1 atoms): 54 s on 16 vCPUs (AMD EPYC).", "r²SCAN relaxation in VASP, after an impact (156 atoms): 1,695 s on 32 vCPUs (Intel Xeon).", "r²SCAN single point in VASP, with Bader's charges by critic2 (156 atoms): 489 s on 32 vCPUs (AMD EPYC)."]}